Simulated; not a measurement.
{"material": "amorphous Si₁₈Sb₁₇Ge₁₀Se₃₉S₁₅.₉", "family": "chalcogenide glasses", "design": {"Ge": 10, "As": 0, "Sb": 17, "Si": 18, "Ga": 0, "chalcogens": {"Se": 71, "S": 29}}, "nominal_atomic_percent": {"Si": 18, "Sb": 17, "Ge": 10, "Se": 39.05, "S": 15.95}, "method": "One small cell of this glass, which a learned potential quenched from the melt. r²SCAN-D3 in the DFT code relaxed the atoms without spin, in a cell whose volume the potential had set, and HSE06 was run on the result. A gap lies between a cell's highest filled and lowest empty levels at Γ. The gap without tail states leaves about four orbitals per hundred atoms out of each band. The formation energy is from the elements' crystals, with no correction. The quench is many orders of magnitude faster than any real melt's, and the glass has no hydrogen or pores, so a deposited film may be denser or lighter. This composition may crystallise or unmix when it is really melted. In tests r²SCAN-D3 lowered the potential's resting cells by 20 to 75 meV/atom, so the potential's structures are approximate.", "check_against_measurements": "None of these values has been checked against measurements.", "atoms_in_the_cell": {"Ge": 8, "S": 13, "Sb": 14, "Se": 32, "Si": 15}, "shows_crystalline_order": false, "formation_energy_ev_per_atom": -0.294, "r2scan_gap_ev": 0.878, "r2scan_gap_without_tail_states_ev": 1.789, "hse06_gap_ev": 1.192, "hse06_gap_without_tail_states_ev": 2.184, "relaxation": {"converged": true, "steps": 15, "energy_change_ev": -1.547, "largest_force_left_ev_per_angstrom": 0.053}, "structure_from_the_learned_potential": {"cubic_cell_side_angstrom": 13.576, "positions_angstrom": {"Ge": [[1.259, 7.274, 2.386], [0.39, 4.27, 0.706], [13.347, 1.633, 11.36], [10.547, 8.339, 9.441], [10.924, 6.302, 12.123], [11.766, 4.881, 8.286], [10.457, 5.127, 4.025], [2.09, 0.785, 2.78]], "S": [[11.905, 0.283, 0.635], [4.389, 3.413, 10.858], [1.572, 12.284, 13.34], [5.64, 4.338, 4.541], [8.276, 10.262, 3.405], [5.796, 8.694, 8.769], [9.709, 0.995, 11.913], [10.829, 2.816, 8.974], [3.246, 9.628, 3.691], [3.332, 10.222, 10.768], [8.713, 8.622, 6.482], [11.987, 7.996, 7.577], [6.332, 1.286, 5.966]], "Sb": [[8.722, 12.651, 2.788], [12.215, 9.644, 13.116], [8.577, 7.873, 13.395], [8.096, 6.141, 2.091], [2.844, 12.712, 11.251], [7.505, 4.04, 0.217], [1.554, 9.887, 0.003], [4.774, 3.362, 0.802], [7.025, 6.144, 11.679], [4.599, 7.493, 12.387], [0.963, 9.927, 2.833], [6.713, 13.162, 10.769], [3.622, 6.082, 1.136], [6.051, 9.216, 0.573]], "Se": [[3.336, 3.074, 7.261], [12.69, 3.963, 3.848], [2.373, 9.299, 7.256], [6.46, 4.392, 8.067], [8.275, 12.131, 6.503], [0.16, 2.042, 6.784], [6.178, 13.237, 2.468], [7.019, 10.612, 11.278], [13.335, 0.206, 3.565], [12.548, 7.976, 11.103], [4.732, 7.112, 5.884], [1.272, 6.671, 4.719], [12.0, 3.615, 12.64], [12.865, 6.463, 1.322], [1.776, 1.866, 12.935], [5.728, 7.308, 2.485], [1.647, 5.457, 12.388], [8.96, 11.664, 0.343], [5.23, 12.402, 8.744], [10.41, 1.422, 5.528], [11.15, 7.503, 4.054], [11.336, 11.057, 5.129], [11.721, 11.546, 11.408], [3.118, 6.255, 9.275], [0.953, 3.104, 9.74], [9.949, 5.886, 9.835], [9.851, 5.233, 6.514], [2.302, 3.164, 3.608], [3.287, 13.344, 4.722], [9.329, 2.477, 1.693], [4.942, 13.334, 12.63], [11.48, 12.972, 8.354]], "Si": [[4.336, 4.321, 8.898], [5.453, 3.215, 6.38], [2.839, 8.239, 5.273], [11.655, 1.526, 7.572], [10.581, 12.858, 12.863], [2.328, 3.505, 11.462], [12.617, 1.918, 4.801], [9.142, 10.373, 5.321], [10.485, 7.432, 6.2], [4.024, 7.866, 7.896], [10.694, 1.936, 13.569], [4.551, 2.956, 3.341], [5.224, 10.431, 9.882], [5.194, 0.846, 4.168], [10.441, 12.749, 6.346]]}}, "structure_relaxed_by_dft": {"cubic_cell_side_angstrom": 13.576, "positions_angstrom": {"Ge": [[1.34, 7.052, 2.378], [0.307, 3.989, 0.822], [13.269, 1.76, 11.157], [10.271, 8.099, 9.657], [10.558, 5.944, 12.35], [11.53, 4.683, 8.501], [10.38, 4.908, 4.03], [2.382, 0.52, 2.96]], "S": [[11.86, 0.355, 0.855], [4.353, 3.518, 10.62], [1.366, 12.149, 13.127], [5.691, 4.557, 4.39], [7.772, 10.353, 3.923], [5.882, 9.086, 8.66], [9.537, 0.745, 12.221], [10.737, 2.452, 9.077], [3.327, 9.693, 3.394], [3.426, 10.436, 10.668], [8.621, 8.301, 6.523], [11.812, 7.766, 7.885], [6.741, 1.61, 5.822]], "Sb": [[8.628, 12.583, 3.17], [11.949, 9.301, 13.324], [8.275, 8.126, 12.892], [8.134, 6.43, 1.673], [2.729, 12.845, 11.19], [7.348, 4.438, 13.372], [1.314, 9.709, 13.237], [4.834, 3.48, 0.705], [6.472, 6.45, 11.389], [4.21, 7.944, 12.375], [1.01, 9.663, 2.522], [6.53, 0.018, 10.727], [3.621, 6.127, 0.929], [5.988, 9.472, 0.496]], "Se": [[3.55, 3.124, 7.045], [12.542, 3.529, 3.561], [2.455, 9.443, 7.018], [6.55, 4.621, 7.988], [8.592, 11.893, 7.113], [0.071, 2.364, 6.802], [6.36, 13.482, 2.4], [7.145, 11.056, 11.049], [0.125, 13.417, 3.922], [12.227, 7.592, 11.35], [5.12, 7.604, 5.701], [1.696, 6.57, 4.68], [11.88, 3.475, 12.63], [12.906, 6.255, 1.422], [1.774, 1.787, 12.676], [5.837, 7.522, 2.323], [1.68, 5.398, 12.589], [9.194, 11.377, 0.935], [5.103, 12.819, 8.664], [10.592, 1.022, 5.636], [11.391, 7.241, 4.302], [11.227, 10.713, 5.108], [11.416, 11.305, 11.731], [3.225, 6.474, 8.952], [0.777, 3.531, 9.743], [9.655, 5.583, 10.082], [9.784, 5.01, 6.599], [2.403, 3.067, 3.383], [3.662, 13.487, 5.05], [9.222, 2.748, 1.741], [4.792, 13.53, 12.625], [12.121, 12.771, 8.266]], "Si": [[4.368, 4.499, 8.671], [5.669, 3.435, 6.221], [3.069, 8.364, 5.057], [11.804, 1.39, 7.664], [10.531, 12.737, 13.257], [2.323, 3.56, 11.361], [12.805, 1.675, 4.771], [9.017, 10.185, 5.613], [10.484, 7.21, 6.335], [4.205, 8.158, 7.69], [10.514, 1.915, 0.207], [4.676, 3.038, 3.256], [5.282, 10.813, 9.737], [5.422, 0.994, 4.212], [10.718, 12.393, 6.539]]}}, "run_times": ["a learned potential's quench at 0.5 K/ps in LAMMPS, 4 melts to a run, 4 runs (400 to 401 atoms): 4,501 to 5,029 s each on 4 vCPUs (Intel Xeon).", "a learned potential's quench of 6 small cells in LAMMPS (82 atoms): 260 s on 4 vCPUs (AMD EPYC).", "r²SCAN-D3 relaxation, 6 runs (80 to 82 atoms): 63 to 196 s each on 16 vCPUs (AMD EPYC, Intel Xeon).", "r²SCAN-D3 single point, 6 runs (80 to 82 atoms): 12 to 20 s each on 16 vCPUs (AMD EPYC, Intel Xeon).", "HSE06 single point, 6 runs (80 to 82 atoms): 34 to 76 s each on 16 vCPUs (AMD EPYC, Intel Xeon)."]}